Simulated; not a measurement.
{"material": "Pm-3m RbCaF₃(110) on F-43m GaSb(110)", "family": "junctions of semiconductors and insulators", "design": {"substrate": "GaSb", "film": "RbCaF3", "fit": 1}, "method": "One abrupt interface between two stoichiometric slabs in vacuum, at 0 K, with the film strained to the substrate. Indices are on the axes of each space group's standard setting. Each crystal was relaxed beforehand in r²SCAN+rVV10 in VASP. The learned potential PET-MAD ranked its faces and endings, and with D3 chose the arrangement, and but for magnetic metals and some other magnets set the film's thinning and inner displacements and each slab's far face, which DFT holds as they are. r²SCAN+rVV10 in our DFT code (PAW, 480 eV, dipole correction) relaxed up to 6 Å on each side of the interface, and the same atoms of each slab alone, for up to three pairs of endings. The values are those of the pair with the highest work of separation less the cost of its two cuts, which is the potential's less what the bare slabs gain in DFT. Band edges are those of the unstrained bulk crystals in HSE06, plus any spin–orbit shift from r²SCAN in VASP, lined up by the atoms' potentials in each slab's middle, and followed to the interface along any field there.", "check_against_measurements": {"summary": "The valence offsets were compared with published measurements on 103 pairs, whatever face was measured, and the conduction offsets on 40, many of them derived from measured gaps. They were 0.91 and 0.93 eV off (root mean square). Half of the valence offsets were within 0.38 eV, but 19 missed by over 1 eV, and the worst by 3.9 eV. Sorted afterwards, those with a face that is said to be made neutral by a partly filled plane, or with a warning of a field, did no better than predicting no change, and those with a gap of over 6 eV were about 1.2 eV off. The work and the dipole are unchecked. About a fifth of the library was added after this comparison: most of its magnets, ordered alloys and semimetals, every crystal of over 24 atoms, and those with Pr, Nd or a noble gas.", "properties": {"valence offset": {"bar": "missed, with a mean error in a change of 0.92 eV, against a bar of 0.35 and 1.76 for predicting no change", "least_change_taken_as_resolved": "0.95 eV"}, "conduction offset": {"bar": "missed, with a mean error in a change of 0.70 eV, against a bar of 0.35 and 1.42 for predicting no change", "least_change_taken_as_resolved": "0.95 eV"}}}, "known_limit": "Our DFT code often warns that a k-mesh, which is shifted off Γ, lacks the crystal's symmetry. For 107 bulk crystals with that warning, the HSE06 gaps were within 0.1 eV of VASP's. Its effect on the slabs is untested.", "warnings": ["Nothing tests how far the two crystals would react in time, or whether this interface could be grown. Other faces, endings or oxygen contents can give very different values."], "caution": "Some of these results are doubtful; see the notes after them.", "substrate": {"formula": "GaSb", "space_group": "F-43m", "lattice_lengths_A": [6.11, 6.11, 6.11], "face": "(110)", "cells_in_the_ending": 1, "outer_planes_before_relaxing": "GaSb, GaSb at 2.2 Å", "on_the_relaxed_bare_face": "each element's outermost atom lies at a depth of 0.0 Å for Sb and 0.8 Å for Ga", "hse06_gap_eV": 0.61, "r2scan_rvv10_gap_without_spin_orbit_coupling_eV": 0.49, "spin_orbit_coupling_included": true, "bare_ionisation_energy_eV": 4.57, "bare_electron_affinity_eV": 3.95}, "film": {"formula": "RbCaF3", "space_group": "Pm-3m", "lattice_lengths_A": [4.438, 4.438, 4.438], "face": "(110)", "cells_in_the_ending": 1, "outer_planes_before_relaxing": "F, RbCaF at 1.6 Å (the cut goes through a plane of F₂, and leaves it partly filled, with F)", "on_the_relaxed_bare_face": "each element's outermost atom lies at a depth of 0.0 Å for F, 1.0 Å for Ca and 1.2 Å for Rb", "note": "The lattice lengths are the unstrained crystal's, and the bare levels the strained film's.", "hse06_gap_eV": 8.72, "r2scan_rvv10_gap_without_spin_orbit_coupling_eV": 7.38, "spin_orbit_coupling_included": true, "bare_ionisation_energy_eV": 9.85, "bare_electron_affinity_eV": 1.14}, "fit": "1 cell of RbCaF₃(110) on 1 of GaSb(110), with [001] along [1-10], in 26.4 Å² and 52 atoms; the film is strained by −2.6% and −2.6% in the plane and +2.3% along its normal", "values": {"valence_offset_eV": -6.02, "conduction_offset_eV": 2.08, "work_of_separation_J_per_m2": 0.78, "shortest_distance_across_A": 1.98, "interface_dipole_eV": -0.73, "alignment": "straddling (type I), with the lower conduction edge in GaSb and the higher valence edge in GaSb"}, "standard_errors": {}, "definitions": {"valence_offset_eV": "The film's valence edge less the substrate's.", "conduction_offset_eV": "The film's conduction edge less the substrate's.", "work_of_separation_J_per_m2": "The energy to part the interface into two relaxed slabs, with the film still strained.", "shortest_distance_across_A": "The shortest distance between an atom of the substrate and one of the film.", "interface_dipole_eV": "How far joining raises the film's levels against the substrate's, from where a common vacuum level puts them."}, "search": ["the learned potential PET-MAD, with D3's dispersion, relaxed 32 placings, and has a work of separation of 0.81 J/m² for this one", "GaSb ends, before relaxing and in one cell of its face, in GaSb, GaSb at 2.2 Å", "RbCaF₃ ends, before relaxing and in one cell of its face, in F, RbCaF at 1.6 Å (the cut goes through a plane of F₂, and leaves it partly filled, with F)"], "other_endings": [], "bonding": "shortest distance across 1.98 Å (F–Ga, the film's atom first); contacts within 1.17 times their covalent radii and 0.7 Å of both atoms' shortest: F–Ga 3.8 per nm² at 1.98 Å, Rb–Sb 3.8 per nm² at 3.48 Å, Ca–Sb 3.8 per nm² at 3.68 Å", "structure": {"cell_A": [[4.32, 0.0, 0.0], [0.0, 6.11, 0.0], [0.0, 0.0, 56.0]], "symbols": "Ga Sb Ga Sb Ga Sb Ga Sb Ga Sb Ga Sb Ga Sb Ga Sb Ga Sb Ga Sb Ga Sb F Rb Ca F F F Rb Ca F F F Rb Ca F F F Rb Ca F F F Rb Ca F F F Rb Ca F F", "substrate_atoms": 22, "positions_from_the_learned_potential_A": [[4.31, 0.46, 7.89], [2.15, 1.74, 7.11], [2.16, 3.03, 9.45], [0.0, 4.57, 9.58], [0.0, 0.01, 11.72], [2.16, 1.55, 11.69], [2.16, 3.05, 13.87], [0.0, 4.58, 13.87], [0.0, 0.0, 16.03], [2.16, 1.53, 16.03], [2.16, 3.05, 18.19], [0.0, 4.58, 18.19], [0.0, 0.0, 20.35], [2.16, 1.53, 20.35], [2.16, 3.05, 22.51], [0.0, 4.58, 22.51], [4.32, 0.0, 24.67], [2.16, 1.53, 24.67], [2.16, 3.03, 26.86], [0.0, 4.57, 26.81], [0.01, 0.17, 28.82], [2.16, 1.7, 29.11], [0.09, 2.23, 48.89], [2.26, 3.28, 47.69], [0.1, 0.36, 47.86], [2.26, 6.05, 48.06], [0.1, 4.77, 46.36], [0.09, 1.57, 46.04], [2.26, 0.24, 44.57], [0.1, 3.32, 44.65], [2.26, 3.35, 44.62], [0.1, 1.8, 43.03], [0.1, 4.85, 43.03], [2.26, 3.32, 41.43], [0.1, 0.27, 41.43], [2.26, 0.27, 41.43], [0.1, 4.85, 39.82], [0.1, 1.8, 39.82], [2.26, 0.27, 38.22], [0.1, 3.32, 38.22], [2.26, 3.32, 38.22], [0.1, 1.8, 36.61], [0.1, 4.85, 36.61], [2.27, 3.33, 35.11], [0.1, 0.26, 35.03], [2.26, 0.3, 35.03], [0.09, 4.72, 33.5], [0.09, 1.6, 33.21], [2.25, 0.08, 32.2], [0.1, 3.3, 31.77], [2.26, 3.38, 32.19], [0.04, 5.19, 30.45]], "relaxed_positions_A": [[4.31, 0.46, 7.89], [2.15, 1.74, 7.11], [2.16, 3.03, 9.45], [0.0, 4.57, 9.58], [0.0, 0.01, 11.72], [2.16, 1.55, 11.69], [2.16, 3.05, 13.87], [0.0, 4.58, 13.87], [0.0, 0.0, 16.03], [2.16, 1.53, 16.03], [2.16, 3.05, 18.19], [0.0, 4.58, 18.19], [0.0, 0.0, 20.35], [2.16, 1.53, 20.35], [2.16, 3.05, 22.51], [0.0, 4.58, 22.51], [4.33, 0.0, 24.67], [2.17, 1.53, 24.67], [2.17, 3.04, 26.84], [0.01, 4.57, 26.82], [0.02, 0.18, 28.82], [2.18, 1.72, 29.12], [0.09, 2.22, 48.85], [2.25, 3.27, 47.65], [0.09, 0.34, 47.83], [2.25, 6.03, 48.03], [0.09, 4.76, 46.32], [0.09, 1.56, 46.0], [2.25, 0.22, 44.53], [0.09, 3.3, 44.61], [2.25, 3.33, 44.58], [0.09, 1.78, 42.99], [0.09, 4.84, 42.99], [2.25, 3.31, 41.39], [0.09, 0.25, 41.39], [2.25, 0.25, 41.39], [0.09, 4.84, 39.78], [0.09, 1.78, 39.78], [2.25, 0.25, 38.18], [0.09, 3.31, 38.18], [2.25, 3.31, 38.18], [0.09, 1.78, 36.57], [0.09, 4.84, 36.57], [2.25, 3.3, 35.01], [0.09, 0.25, 34.98], [2.25, 0.29, 35.06], [0.09, 4.7, 33.49], [0.08, 1.63, 33.21], [2.24, 0.06, 32.18], [0.09, 3.29, 31.71], [2.25, 3.39, 32.21], [0.05, 5.22, 30.48]], "largest_force_eV_per_A": 0.064}, "notes_on_the_results": {"warnings": ["In the slab of RbCaF₃, the elements' potentials have shifted from the bulk's by amounts that differ by 0.26 eV, and their mean places its edges.", "RbCaF₃'s bare levels, and so the dipole, are those of its partly filled plane, and may be far from a real surface's. So may the line-up, where the crystals hardly bond."]}, "run_times": ["structure search with the learned potential PET-MAD and D3 (52 atoms): 186 s on 16 vCPUs (AMD EPYC).", "r²SCAN+rVV10 potentials and edges of a bulk crystal in our DFT code, 2 runs (2 to 5 atoms): 3 to 4 s each on 16 vCPUs (AMD EPYC).", "HSE06 band edges of a bulk crystal in our DFT code, 2 runs (2 to 5 atoms): 7 to 8 s each on 16 vCPUs (AMD EPYC, Intel Xeon).", "r²SCAN+rVV10 relaxation of a slab in our DFT code, 3 runs (22 to 52 atoms): 27 to 144 s each on 16 vCPUs (AMD EPYC).", "r²SCAN+rVV10 single point of a slab in our DFT code, 3 runs (22 to 52 atoms): 14 to 132 s each on 16 vCPUs (AMD EPYC, Intel Xeon)."]}